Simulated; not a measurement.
{"formula": "Rb3AsO3", "space_group": "P2_13", "property": "band gap", "method": {"name": "HSE06, without phonons or spin–orbit coupling, but for the values that name the coupling", "program": "dft", "known_error": "In our tests on crystals other than halides to which it gave 4 to 6 eV, HSE06 missed 14 measured band gaps by 0.4 eV on average, nearly always too narrow, and 28 edges of absorption by as much, either way."}, "notes": ["HSE06's band edges were sought on its k-mesh, at points where the ground state's bands lie at or near their edges, and where its own levels pointed to a narrower gap. So a place that symmetry doesn't fix is usually taken from those bands, and is only rough.", "Coordinates of k are in the reciprocal axes of the conventional cell."], "values": {"band_gap_eV": 4.52, "gap_type": "direct", "valence_top_at": "near k = (0.5, 0.5, 0.43)", "conduction_bottom_at": "near k = (0.5, 0.5, 0.43)", "least_direct_gap_eV": 4.52, "band_gap_with_spin_orbit_eV": 4.52}, "structure": {"cell": {"a": 8.549}, "sites": [["Rb", "4a", 0.0231, 0.0231, 0.0231], ["Rb", "4a", 0.2759, 0.2759, 0.2759], ["Rb", "4a", 0.7811, 0.7811, 0.7811], ["As", "4a", 0.5022, 0.5022, 0.5022], ["O", "12b", 0.0053, 0.2, 0.4561]], "relaxed_in": "r²SCAN", "starting_structure": "a guess, made by putting other elements into another crystal's structure, and relaxing or resizing it with learned potentials"}, "ground_state": {"method": "r²SCAN", "program": "dft", "energy_above_hull_meV_per_atom": 0, "band_gap_eV": 3.84, "magnetic_order": "none"}, "notes_on_the_results": {"notes": ["Spin–orbit coupling doesn't change the gap in r²SCAN on this structure, and so is taken not to change HSE06's."]}, "run_times": {"this_property": ["HSE06 single point with band energies (28 atoms, 3×3×3 k-mesh, bands at 5 k-points): 58 s on 16 vCPUs (Intel Xeon).", "r²SCAN+SOC single point with band energies (28 atoms, 3×3×3 k-mesh, with a search for the band edges over many further k-points): 2.4 min on 16 vCPUs (Intel Xeon).", "Together these used 54 vCPU-minutes.", "Of these, the runs added for a study of the band edges with spin–orbit coupling (methods run: r²SCAN+SOC) used 38 vCPU-minutes.", "A calculation may also rest on runs that weren't added for it."]}}